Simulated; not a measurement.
{"formula": "RbAu2P", "space_group": "Cmcm", "property": "Bader charges", "method": {"name": "r²SCAN+rVV10, with Bader's analysis of the density", "program": "our DFT code", "known_error": "In our tests on over 100 crystals, our DFT code's and VASP's mean charges of an element differed by 0.01 e in the median, and by about 0.3 e at most, in perchlorates, where our DFT code's match a calculation with all the electrons."}, "notes": ["A Bader charge is not an oxidation state: in a salt it's usually smaller, and in an alloy it also counts how the atoms share the space.", "Our own script averages the atoms' charges, and gives any maximum of the density on a bond between two like atoms of a non-metal or metalloid to those atoms.", "The values leave out spin–orbit coupling."], "caution": "The crystal's structure or ground state is in some doubt; see the notes after the results.", "structure": {"cell": {"a": 4.549, "b": 13.846, "c": 7.173}, "sites": [["Rb", "4c", 0, 0.3597, 0.25], ["Au", "4a", 0, 0, 0], ["Au", "4c", 0, 0.6501, 0.25], ["P", "4c", 0, 0.1101, 0.25]], "relaxed_in": "r²SCAN+rVV10", "starting_structure": "a guess, made by putting other elements into another crystal's structure, and relaxing or resizing it with learned potentials"}, "values": {"mean_charges_e": {"Rb": 0.81, "Au": -0.32, "P": -0.16}, "mean_basin_volumes_Å3": {"Rb": 27.4, "Au": 32.3, "P": 20.9}}, "ground_state": {"method": "r²SCAN+rVV10", "program": "our DFT code", "energy_above_hull_meV_per_atom": 0, "magnetic_order": "none"}, "notes_on_the_results": {"notes": ["The remaining notes are on the crystal's structure and ground state.", "Learned potentials relaxed some other structures of this formula and put them higher, and DFT didn't calculate them, so one may still be lower.", "At its size, the gap in r²SCAN+rVV10 is typically 20 to 40% too narrow, by our tests, and can be under half the real one."]}, "run_times": {"this_property": ["Our DFT code, r²SCAN+rVV10 single point with Bader charges (8 atoms, 162 k-points): 33 s on 4 vCPUs (Intel Xeon)."]}}